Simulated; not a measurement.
{"formula": "YCm5N6", "space_group": "C2/m", "property": "band gap", "method": {"name": "HSE06, without phonons or spin–orbit coupling", "program": "dft"}, "notes": ["HSE06 exaggerates a metal's splitting of the spins, and can make a half-metal of one that really has no such gap, or no moments.", "The calculation keeps the crystal's symmetry, so it could miss a gap that needs orbitals or charges to order, or atoms to pair.", "The remaining notes are on the crystal's structure and ground state.", "Nearly all the compounds of Cm from which the hull is built are copies of like elements' compounds, so a missing competing phase is likelier than usual.", "r²SCAN can choose the wrong magnetic order in a metal."], "caution": "Some of these results are doubtful; see the notes after them.", "structure": {"cell": {"a": 6.14, "b": 10.637, "c": 6.139, "beta": 109.46}, "sites": [["Y", "2a", 0, 0, 0], ["Cm", "2d", 0, 0.5, 0.5], ["Cm", "4g", 0, 0.3332, 0], ["Cm", "4h", 0, 0.1659, 0.5], ["N", "4i", 0.2462, 0, 0.7518], ["N", "8j", 0.247, 0.1645, 0.2474]], "relaxed_in": "r²SCAN", "starting_structure": "a guess, made by putting other elements into another crystal's structure, with its cell estimated from like compounds, by learned potentials and a fit to DFT's volumes"}, "values": {"band_gap_eV": 0.0, "gap_of_one_spin_eV": 2.16}, "ground_state": {"method": "r²SCAN", "program": "dft", "energy_above_hull_meV_per_atom": 7, "band_gap_eV": 0.0, "band_gap_with_spin_orbit_eV": 0.0, "magnetic_order": "ferromagnetic"}, "notes_on_the_results": {"notes": ["It is a half-metal in HSE06: the minority spin has a gap of 2.16 eV, with the Fermi level about 1.6 eV above the gap's lower edge.", "In r²SCAN it isn't a half-metal."], "on_the_method": {"known_error": "In our tests HSE06 and r²SCAN disagreed on which magnets are half-metals, as on Co₂MnSi and Co₂FeSi, and we have no test of one spin's gap against measurement."}}, "run_times": {"this_property": ["HSE06 single point with band energies, 2 runs (12 atoms, 100 k-points, bands at 10 k-points, spin-polarised): 11 to 15 min each on 16 vCPUs (Intel Xeon).", "PBEsol+U single point, 3 runs (12 atoms, 18 k-points, spin-polarised): 11 to 15 s each on 4 vCPUs (Intel Xeon), summing to 38 s.", "PBEsol+U search for the lowest filling of the orbitals (12 atoms, 18 k-points, spin-polarised, light settings): 19 s on 4 vCPUs (Intel Xeon).", "Together these used 6.9 vCPU-hours."]}}